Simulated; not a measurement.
{"material": "Fm-3m La(111) on P6₃mc ZnS(10-10) [4H polytype]", "family": "metals on semiconductors and insulators", "design": {"substrate": "ZnS P6_3mc", "film": "La Fm-3m", "fit": 1}, "method": "One abrupt interface between two stoichiometric slabs in vacuum, at 0 K, with the film strained to the substrate. Indices are on the axes of each space group's standard setting. Each crystal was relaxed beforehand in r²SCAN+rVV10 in VASP. The learned potential PET-MAD ranked its faces and endings, and with D3 chose the arrangement, and but for magnetic metals and some other magnets set the film's thinning and inner displacements and each slab's far face, which DFT holds as they are. r²SCAN+rVV10 in our DFT code (PAW, 480 eV, dipole correction) relaxed up to 6 Å on each side of the interface, and the same atoms of each slab alone, for up to three pairs of endings. The values are those of the pair with the highest work of separation less the cost of its two cuts, which is the potential's less what the bare slabs gain in DFT. Band edges are those of the unstrained bulk crystals in HSE06, plus any spin–orbit shift from r²SCAN in VASP, lined up by the atoms' potentials in each slab's middle, and followed to the interface along any field there.", "check_against_measurements": {"summary": "The barriers were compared with published measurements on 249 pairs, whatever face was measured and with a pair's two barriers related by its measured gap, and were 0.45 eV off for electrons and 0.53 for holes (root mean square), with the largest misses on wide gaps. Their differences between two substrates under one metal beat predicting none, though for electrons only narrowly without the gaps of over 5 eV, but those between two metals on one substrate didn't: they were 0.44 eV off against 0.38, though 70% of those measured at 0.2 eV or more had the right sign. The works were compared with those of 62 pairs, mostly from liquid drops on ceramics or glass and then raised by 28% (the median by which the solid metals' calculated surface energies exceed their liquids' measured surface tensions), and were 0.76 J/m² too high on average, most of all on nitrides, SiC and diamond, and their differences were worse than predicting none (1.04 against 0.54 J/m²). The dipole is unchecked. Where two metals' barriers were calculated to differ by 0.65 eV or more, the measured difference was typically a third of that, so a ranking of metals is the calculation's, and may not hold in real contacts. The 25 electron barriers that were calculated at 0.6 eV or less, with 1.5 eV or more for holes, were 0.5 eV too low on average. About a fifth of the library was added after this comparison: most of its magnets, ordered alloys and semimetals, every crystal of over 24 atoms, and those with Pr, Nd or a noble gas. Eleven electron barriers with those metals, seven of them Cr's, were then 0.77 eV off, or 0.43 without Cr on BN, which was 2.2 eV too low. Three more were stopped unfinished.", "properties": {"electron barrier": {"bar": "missed, with an error in a change of substrate of 0.63 eV, against a bar of 0.40 and 1.31 for predicting no change", "least_change_taken_as_resolved": "0.65 eV"}, "hole barrier": {"bar": "missed, with an error in a change of substrate of 0.80 eV, against a bar of 0.40 and 1.71 for predicting no change", "least_change_taken_as_resolved": "0.8 eV"}}, "failed": {"a barrier's change between two metals on one substrate": "an error of 0.44 eV, against a bar of 0.40 and 0.38 for predicting no change", "work of separation": "an error in a change of 1.04 J/m², against a bar of 0.45 and 0.54 for predicting no change"}}, "known_limit": "Against measurements of liquid metals on crystals with a gap, this method's works of separation did worse than predicting no change. They are those of ideal, clean faces, and can be many times the measured ones, above all on diamond, SiC and nitrides.", "warnings": ["Nothing tests how far the two crystals would react in time, or whether this interface could be grown. Other faces, endings or oxygen contents can give very different values."], "caution": "Some of these results are doubtful; see the notes after them.", "substrate": {"formula": "ZnS", "space_group": "P6_3mc", "lattice_lengths_A": [3.796, 3.796, 12.425], "face": "(10-10)", "cells_in_the_ending": 1, "outer_planes_before_relaxing": "ZnS, Zn₂S₂ at 1.1 Å, ZnS at 2.2 Å", "on_the_relaxed_bare_face": "each element's outermost atom lies at a depth of 0.0 Å for S and 0.7 Å for Zn", "hse06_gap_eV": 3.44, "r2scan_rvv10_gap_without_spin_orbit_coupling_eV": 2.73, "spin_orbit_coupling_included": true, "bare_ionisation_energy_eV": 6.83, "bare_electron_affinity_eV": 3.39}, "film": {"formula": "La", "space_group": "Fm-3m", "lattice_lengths_A": [5.255, 5.255, 5.255], "face": "(111)", "cells_in_the_ending": 1, "outer_planes_before_relaxing": "La, La at 3.0 Å", "note": "The lattice lengths are the unstrained crystal's, and the bare levels the strained film's.", "bare_work_function_eV": 3.39}, "fit": "4 cells of La(111) on 1 of ZnS(10-10), with [10-1] along [1-210], in 47.2 Å² and 64 atoms; the film is strained by +2.2% and −3.5% in the plane and +1.0% along its normal", "values": {"electron_barrier_eV": 0.72, "hole_barrier_eV": 2.72, "work_of_separation_J_per_m2": 2.08, "shortest_distance_across_A": 2.93, "interface_dipole_eV": -0.72}, "standard_errors": {}, "definitions": {"electron_barrier_eV": "The substrate's conduction edge less the Fermi level.", "hole_barrier_eV": "The Fermi level less the substrate's valence edge.", "work_of_separation_J_per_m2": "The energy to part the interface into two relaxed slabs, with the film still strained.", "shortest_distance_across_A": "The shortest distance between an atom of the substrate and one of the film.", "interface_dipole_eV": "How far joining raises the film's levels against the substrate's, from where a common vacuum level puts them."}, "search": ["the learned potential PET-MAD, with D3's dispersion, relaxed 32 placings, and has a work of separation of 1.99 J/m² for this one", "ZnS ends, before relaxing and in one cell of its face, in ZnS, Zn₂S₂ at 1.1 Å, ZnS at 2.2 Å", "this ZnS is the 4H polytype, with four planes of anions to a repeat"], "other_endings": [], "bonding": "shortest distance across 2.93 Å (La–S, the film's atom first); contacts within 1.17 times their covalent radii and 0.7 Å of both atoms' shortest: La–S 19.1 per nm² at 2.93–3.21 Å, La–Zn 23.3 per nm² at 3.04–3.64 Å", "structure": {"cell_A": [[3.796, 0.0, 0.0], [0.0, 12.425, 0.0], [0.0, 0.0, 43.2]], "symbols": "Zn S Zn Zn S S Zn S Zn S Zn Zn S S Zn S Zn S Zn Zn S S Zn S Zn S Zn Zn S S Zn S Zn S Zn Zn S S Zn S Zn S Zn Zn S S Zn S La La La La La La La La La La La La La La La La", "substrate_atoms": 48, "positions_from_the_learned_potential_A": [[3.8, 2.66, 7.66], [3.79, 0.62, 6.98], [1.89, 12.23, 8.04], [1.89, 6.01, 8.79], [1.9, 9.95, 8.11], [1.9, 3.84, 8.21], [3.79, 9.54, 9.25], [3.79, 7.03, 9.36], [1.9, 2.98, 10.49], [1.9, 0.69, 10.36], [3.79, 12.41, 11.51], [0.0, 6.2, 11.57], [3.8, 10.08, 11.53], [3.8, 3.87, 11.5], [1.9, 9.32, 12.61], [1.9, 6.99, 12.61], [0.0, 3.11, 13.71], [0.0, 0.78, 13.71], [1.9, 12.42, 14.81], [1.9, 6.21, 14.81], [1.9, 10.1, 14.81], [1.9, 3.89, 14.81], [3.8, 9.32, 15.9], [3.8, 6.99, 15.9], [1.9, 3.11, 17.0], [1.9, 0.78, 17.0], [0.0, 12.42, 18.09], [0.0, 6.21, 18.09], [0.0, 10.1, 18.09], [0.0, 3.89, 18.09], [1.9, 9.32, 19.19], [1.9, 6.99, 19.19], [0.0, 3.11, 20.28], [0.0, 0.78, 20.28], [1.9, 0.01, 21.39], [1.89, 6.21, 21.35], [1.9, 10.1, 21.38], [1.89, 3.9, 21.39], [0.0, 9.32, 22.44], [3.78, 6.97, 22.46], [1.9, 3.11, 23.53], [1.95, 0.8, 23.6], [0.07, 0.09, 24.99], [3.75, 6.15, 24.57], [0.09, 10.04, 24.62], [3.79, 3.79, 24.84], [2.02, 10.82, 25.92], [1.85, 6.73, 25.9], [2.96, 0.02, 36.22], [1.07, 1.06, 33.42], [3.01, 1.05, 30.39], [0.41, 11.8, 28.18], [1.06, 3.12, 36.22], [2.97, 4.17, 33.42], [0.98, 3.61, 30.17], [1.93, 1.99, 26.64], [2.96, 6.23, 36.22], [1.07, 7.27, 33.42], [2.63, 6.96, 30.44], [3.59, 5.07, 27.71], [1.06, 9.34, 36.22], [2.97, 10.38, 33.42], [1.38, 10.02, 30.54], [3.75, 8.63, 27.24]], "relaxed_positions_A": [[3.8, 2.66, 7.66], [3.79, 0.62, 6.98], [1.89, 12.23, 8.04], [1.89, 6.01, 8.79], [1.9, 9.95, 8.11], [1.9, 3.84, 8.21], [3.79, 9.54, 9.25], [3.79, 7.03, 9.36], [1.9, 2.98, 10.49], [1.9, 0.69, 10.36], [3.79, 12.41, 11.51], [0.0, 6.2, 11.57], [3.8, 10.08, 11.53], [3.8, 3.87, 11.5], [1.9, 9.32, 12.61], [1.9, 6.99, 12.61], [0.0, 3.11, 13.71], [0.0, 0.78, 13.71], [1.9, 12.42, 14.81], [1.9, 6.21, 14.81], [1.9, 10.1, 14.81], [1.9, 3.89, 14.81], [3.8, 9.32, 15.9], [3.8, 6.99, 15.9], [1.9, 3.11, 17.0], [1.9, 0.78, 17.0], [0.0, 12.42, 18.09], [0.0, 6.21, 18.09], [0.0, 10.1, 18.09], [0.0, 3.89, 18.09], [1.9, 9.32, 19.19], [1.9, 6.99, 19.19], [0.0, 3.11, 20.28], [0.0, 0.78, 20.28], [1.9, 0.0, 21.41], [1.9, 6.23, 21.37], [1.89, 10.1, 21.38], [1.9, 3.91, 21.37], [-0.01, 9.34, 22.5], [3.79, 6.98, 22.46], [1.92, 3.07, 23.49], [1.93, 0.77, 23.6], [0.03, -0.02, 24.99], [3.79, 6.1, 24.56], [-0.02, 10.0, 24.68], [3.81, 3.74, 24.82], [1.89, 10.76, 26.08], [1.88, 6.64, 25.87], [2.31, -2.06, 36.5], [0.41, -1.02, 33.7], [2.24, -0.02, 30.87], [0.0, 11.78, 28.24], [0.41, 1.04, 36.5], [2.31, 2.09, 33.7], [0.53, 2.73, 30.24], [1.94, 1.95, 26.54], [2.31, 4.15, 36.5], [0.41, 5.19, 33.7], [2.22, 6.09, 30.61], [3.75, 5.06, 27.74], [0.41, 7.26, 36.5], [2.31, 8.3, 33.7], [0.59, 9.03, 30.8], [3.75, 8.45, 27.23]], "largest_force_eV_per_A": 0.059}, "notes_on_the_results": {"warnings": ["The joined cell has rearranged, moving an atom of Zn in ZnS by 1.5 Å and an atom of La in La by 2.5 Å, and another search could end elsewhere.", "In the joined cell, through much of the slab of La, some distances between neighbours have changed by about 0.3 Å beyond any strain, so it may no longer have the structure that is named."]}, "run_times": ["structure search with the learned potential PET-MAD and D3 (64 atoms): 218 s on 16 vCPUs (AMD EPYC).", "r²SCAN+rVV10 potentials and edges of a bulk crystal in our DFT code (8 atoms): 7 s on 16 vCPUs (AMD EPYC).", "HSE06 band edges of a bulk crystal in our DFT code (8 atoms): 20 s on 16 vCPUs (Intel Xeon).", "r²SCAN+rVV10 relaxation of a slab in our DFT code, 3 runs (48 to 64 atoms): 33 to 558 s each on 16 vCPUs (AMD EPYC).", "r²SCAN+rVV10 single point of a slab in our DFT code, 2 runs (48 to 64 atoms): 110 to 121 s each on 16 vCPUs (AMD EPYC, Intel Xeon).", "r²SCAN+rVV10 relaxation of a slab in our DFT code, 2 runs (16 atoms): 155 to 272 s each on 16 vCPUs (AMD EPYC).", "r²SCAN+rVV10 single point of a slab in our DFT code (16 atoms): 43 s on 16 vCPUs (AMD EPYC)."]}